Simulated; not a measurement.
{"material": "Fm-3m Th(110) on Fd-3m ZnFe₂O₄(110)", "family": "metals on semiconductors and insulators", "design": {"substrate": "ZnFe2O4", "film": "Th", "fit": 1}, "method": "One abrupt interface between two stoichiometric slabs in vacuum, at 0 K, with the film strained to the substrate. Indices are on the axes of each space group's standard setting. Each crystal was relaxed beforehand in r²SCAN+rVV10 in VASP. The learned potential PET-MAD ranked its faces and endings, and with D3 chose the arrangement, and but for magnetic metals and some other magnets set the film's thinning and inner displacements and each slab's far face, which DFT holds as they are. r²SCAN+rVV10 in our DFT code (PAW, 480 eV, dipole correction) relaxed up to 6 Å on each side of the interface, and the same atoms of each slab alone, for up to three pairs of endings. The values are those of the pair with the highest work of separation less the cost of its two cuts, which is the potential's less what the bare slabs gain in DFT. Band edges are those of the unstrained bulk crystals in HSE06, plus any spin–orbit shift from r²SCAN in VASP, lined up by the atoms' potentials in each slab's middle, and followed to the interface along any field there.", "check_against_measurements": {"summary": "The barriers were compared with published measurements on 249 pairs, whatever face was measured and with a pair's two barriers related by its measured gap, and were 0.45 eV off for electrons and 0.53 for holes (root mean square), with the largest misses on wide gaps. Their differences between two substrates under one metal beat predicting none, though for electrons only narrowly without the gaps of over 5 eV, but those between two metals on one substrate didn't: they were 0.44 eV off against 0.38, though 70% of those measured at 0.2 eV or more had the right sign. The works were compared with those of 62 pairs, mostly from liquid drops on ceramics or glass and then raised by 28% (the median by which the solid metals' calculated surface energies exceed their liquids' measured surface tensions), and were 0.76 J/m² too high on average, most of all on nitrides, SiC and diamond, and their differences were worse than predicting none (1.04 against 0.54 J/m²). The dipole is unchecked. Where two metals' barriers were calculated to differ by 0.65 eV or more, the measured difference was typically a third of that, so a ranking of metals is the calculation's, and may not hold in real contacts. The 25 electron barriers that were calculated at 0.6 eV or less, with 1.5 eV or more for holes, were 0.5 eV too low on average. About a fifth of the library was added after this comparison: most of its magnets, ordered alloys and semimetals, every crystal of over 24 atoms, and those with Pr, Nd or a noble gas. Eleven electron barriers with those metals, seven of them Cr's, were then 0.77 eV off, or 0.43 without Cr on BN, which was 2.2 eV too low. Three more were stopped unfinished.", "properties": {"electron barrier": {"bar": "missed, with an error in a change of substrate of 0.63 eV, against a bar of 0.40 and 1.31 for predicting no change", "least_change_taken_as_resolved": "0.65 eV"}, "hole barrier": {"bar": "missed, with an error in a change of substrate of 0.80 eV, against a bar of 0.40 and 1.71 for predicting no change", "least_change_taken_as_resolved": "0.8 eV"}}, "failed": {"a barrier's change between two metals on one substrate": "an error of 0.44 eV, against a bar of 0.40 and 0.38 for predicting no change", "work of separation": "an error in a change of 1.04 J/m², against a bar of 0.45 and 0.54 for predicting no change"}}, "known_limit": "Against measurements of liquid metals on crystals with a gap, this method's works of separation did worse than predicting no change. They are those of ideal, clean faces, and can be many times the measured ones, above all on diamond, SiC and nitrides. Our DFT code often warns that a k-mesh, which is shifted off Γ, lacks the crystal's symmetry. For 107 bulk crystals with that warning, the HSE06 gaps were within 0.1 eV of VASP's. Its effect on the slabs is untested.", "warnings": ["HSE06 can miss a magnet's gap by over 1 eV. It makes those of iron(III)'s and chromium(III)'s oxides too wide, and those of manganese(II)'s compounds too narrow.", "Nothing tests how far the two crystals would react in time, or whether this interface could be grown. Other faces, endings or oxygen contents can give very different values."], "caution": "Some of these results are doubtful; see the notes after them.", "substrate": {"formula": "ZnFe2O4", "space_group": "Fd-3m", "lattice_lengths_A": [8.375, 8.375, 8.446], "face": "(110)", "cells_in_the_ending": 1, "outer_planes_before_relaxing": "FeO₂, Zn₂Fe₂O₄ at 1.6 Å, Fe₂O₄ at 3.1 Å (the cut goes through a plane of Fe₂O₄, and leaves it partly filled, with FeO₂)", "on_the_relaxed_bare_face": "each element's outermost atom lies at a depth of 0.0 Å for O, 0.2 Å for Fe and 1.4 Å for Zn", "space_group_note": "The group is that without the spins. The cell was relaxed in a magnetic order of lower symmetry.", "hse06_gap_eV": 2.89, "r2scan_rvv10_gap_without_spin_orbit_coupling_eV": 0.92, "spin_orbit_coupling_included": false, "bare_ionisation_energy_eV": 7.03, "bare_electron_affinity_eV": 4.15}, "film": {"formula": "Th", "space_group": "Fm-3m", "lattice_lengths_A": [5.022, 5.022, 5.022], "face": "(110)", "cells_in_the_ending": 1, "outer_planes_before_relaxing": "Th, Th at 1.8 Å", "note": "The lattice lengths are the unstrained crystal's, and the bare levels the strained film's.", "bare_work_function_eV": 3.17}, "fit": "3 cells of Th(110) on 1 of ZnFe₂O₄(110), with [1-1-2] along [1-10], in 50.0 Å² and 133 atoms; the film is strained by −2.9% and −3.7% in the plane and +4.1% along its normal", "values": {"electron_barrier_eV": 1.02, "hole_barrier_eV": 1.87, "work_of_separation_J_per_m2": 4.19, "shortest_distance_across_A": 2.17, "interface_dipole_eV": -2.0}, "standard_errors": {}, "definitions": {"electron_barrier_eV": "The substrate's conduction edge less the Fermi level.", "hole_barrier_eV": "The Fermi level less the substrate's valence edge.", "work_of_separation_J_per_m2": "The energy to part the interface into two relaxed slabs, with the film still strained.", "shortest_distance_across_A": "The shortest distance between an atom of the substrate and one of the film.", "interface_dipole_eV": "How far joining raises the film's levels against the substrate's, from where a common vacuum level puts them."}, "search": ["the learned potential PET-MAD, with D3's dispersion, relaxed 32 placings, and has a work of separation of 4.11 J/m² for this one", "ZnFe₂O₄ ends, before relaxing and in one cell of its face, in FeO₂, Zn₂Fe₂O₄ at 1.6 Å, Fe₂O₄ at 3.1 Å (the cut goes through a plane of Fe₂O₄, and leaves it partly filled, with FeO₂)", "the potential has no spin, and was given Ga in place of Fe"], "other_endings": [], "bonding": "shortest distance across 2.17 Å (Th–O, the film's atom first); contacts within 1.17 times their covalent radii and 0.7 Å of both atoms' shortest: Th–O 20.0 per nm² at 2.17–2.46 Å, Th–Fe 4.0 per nm² at 2.68–2.86 Å", "magnetism": ["bulk ZnFe₂O₄ is antiferromagnetic, with 4.1 µB on Fe, which came lowest from 2 collinear starts in VASP's r²SCAN before it was relaxed, by 27 meV for each magnetic atom; longer and non-collinear orders weren't tried, and the real crystal's may differ", "in our DFT code's spheres, which differ from VASP's, its magnetic atoms nearest the interface have 2.2 µB on Fe, against 3.4 µB on Fe at the bare face; inside the slab they have 3.8 to 3.9 µB on Fe", "ZnFe₂O₄'s cells are counted as magnetic ones, and its slab's moments needn't cancel", "ZnFe₂O₄'s edges leave out spin–orbit coupling", "with spins started as in the bulk, the joined cell has −1.2 µB, and its parts 0.0"], "moments_of_the_structures_atoms_bohr_magnetons": [0.3, 3.45, -0.19, 0.01, 0.01, -3.65, -3.65, 0.16, -0.04, -0.04, 0.16, -0.21, -0.14, 3.77, 3.81, -0.1, -0.07, -0.0, 0.0, -3.84, -3.84, 0.05, 0.15, 0.15, 0.05, -0.11, -0.12, 3.86, 3.85, -0.11, -0.12, -0.0, -0.0, -3.89, -3.89, 0.11, 0.1, 0.1, 0.11, -0.11, -0.11, 3.89, 3.89, -0.11, -0.11, -0.0, -0.0, -3.89, -3.89, 0.11, 0.11, 0.11, 0.11, -0.11, -0.11, 3.89, 3.89, -0.11, -0.11, -0.0, -0.0, -3.89, -3.89, 0.11, 0.11, 0.11, 0.11, -0.11, -0.11, 3.89, 3.88, -0.12, -0.12, -0.0, -0.0, -3.9, -3.9, 0.11, 0.1, 0.1, 0.1, -0.1, -0.1, 3.82, 3.85, -0.11, -0.12, 0.0, 0.0, -3.85, -3.86, 0.09, 0.11, 0.11, 0.1, -0.1, -0.12, 3.7, 3.6, -0.06, 0.03, 0.0, -0.0, -3.43, -3.39, 0.0, -0.0, -0.01, -0.01, -0.05, 2.22, 0.0, 0.03, 0.0, 0.0, 0.0, 0.0, -0.03, -0.03, 0.01, 0.01, 0.01, -0.0, 0.04, 0.04, 0.01, 0.01, 0.0, 0.01, 0.0, 0.02, -0.05, 0.0], "structure": {"cell_A": [[5.922, 0.0, 0.0], [0.0, 8.446, 0.0], [0.0, 0.0, 50.4]], "symbols": "O Fe O Zn Zn Fe Fe O O O O O O Fe Fe O O Zn Zn Fe Fe O O O O O O Fe Fe O O Zn Zn Fe Fe O O O O O O Fe Fe O O Zn Zn Fe Fe O O O O O O Fe Fe O O Zn Zn Fe Fe O O O O O O Fe Fe O O Zn Zn Fe Fe O O O O O O Fe Fe O O Zn Zn Fe Fe O O O O O O Fe Fe O O Zn Zn Fe Fe O O O O O Fe O Th Th Th Th Th Th Th Th Th Th Th Th Th Th Th Th Th Th Th Th Th", "substrate_atoms": 112, "positions_from_the_learned_potential_A": [[1.48, 0.35, 7.22], [1.48, 2.04, 7.63], [1.48, 3.94, 7.58], [4.44, 1.29, 9.2], [1.48, 7.44, 8.58], [2.82, 4.34, 8.97], [0.14, 4.34, 8.97], [0.08, 2.31, 8.94], [5.89, 6.18, 8.89], [2.99, 6.18, 8.89], [2.89, 2.31, 8.95], [1.48, 4.08, 10.34], [4.44, 4.3, 10.05], [4.44, 6.4, 10.11], [1.48, 2.1, 10.41], [1.48, 0.14, 10.43], [4.44, 8.33, 10.43], [1.48, 5.4, 11.82], [4.44, 3.19, 11.75], [0.01, 8.41, 11.78], [2.95, 8.41, 11.78], [3.12, 6.45, 11.76], [2.86, 1.99, 11.8], [0.11, 1.99, 11.8], [5.76, 6.45, 11.76], [4.44, 8.36, 13.1], [1.48, 0.09, 13.1], [1.48, 2.11, 13.22], [4.44, 6.33, 13.22], [4.44, 4.31, 13.34], [1.48, 4.13, 13.34], [4.44, 1.06, 14.7], [1.48, 7.39, 14.7], [2.96, 4.22, 14.7], [5.92, 4.22, 14.7], [0.12, 2.2, 14.7], [5.8, 6.24, 14.7], [3.08, 6.24, 14.7], [2.84, 2.2, 14.7], [1.48, 4.13, 16.06], [4.44, 4.31, 16.06], [4.44, 6.33, 16.18], [1.48, 2.11, 16.18], [1.48, 0.09, 16.3], [4.44, 8.36, 16.3], [1.48, 5.28, 17.66], [4.44, 3.17, 17.66], [5.92, 8.45, 17.66], [2.96, 8.45, 17.66], [3.08, 6.42, 17.66], [2.84, 2.02, 17.66], [0.12, 2.02, 17.66], [5.8, 6.42, 17.66], [4.44, 8.36, 19.02], [1.48, 0.09, 19.02], [1.48, 2.11, 19.14], [4.44, 6.33, 19.14], [4.44, 4.31, 19.26], [1.48, 4.13, 19.26], [4.44, 1.06, 20.62], [1.48, 7.39, 20.62], [2.96, 4.22, 20.62], [5.92, 4.22, 20.62], [0.12, 2.2, 20.62], [5.8, 6.24, 20.62], [3.08, 6.24, 20.62], [2.84, 2.2, 20.62], [1.48, 4.13, 21.98], [4.44, 4.31, 21.98], [4.44, 6.33, 22.1], [1.48, 2.11, 22.1], [1.48, 0.09, 22.22], [4.44, 8.36, 22.22], [1.48, 5.28, 23.58], [4.44, 3.17, 23.58], [5.92, 8.45, 23.58], [2.96, 8.45, 23.58], [3.08, 6.42, 23.58], [2.84, 2.02, 23.58], [0.12, 2.02, 23.58], [5.8, 6.42, 23.58], [4.44, 8.36, 24.94], [1.48, 0.09, 24.94], [1.48, 2.11, 25.06], [4.44, 6.33, 25.06], [4.44, 4.31, 25.18], [1.48, 4.13, 25.18], [4.44, 1.07, 26.5], [1.48, 7.37, 26.48], [2.96, 4.22, 26.49], [5.92, 4.22, 26.5], [0.13, 2.22, 26.53], [5.79, 6.23, 26.51], [3.09, 6.23, 26.51], [2.82, 2.22, 26.54], [1.48, 4.11, 27.87], [4.44, 4.33, 27.85], [4.45, 6.36, 27.91], [1.47, 2.11, 27.95], [1.48, 0.12, 28.1], [4.44, 8.37, 28.15], [1.57, 5.27, 29.47], [4.34, 3.23, 29.5], [0.03, 0.0, 29.44], [2.92, 8.44, 29.46], [3.13, 6.44, 29.36], [2.78, 2.0, 29.48], [0.08, 2.01, 29.46], [5.86, 6.42, 29.33], [4.47, 8.28, 30.77], [1.55, 8.06, 31.79], [0.01, 4.36, 32.31], [1.36, 3.93, 43.18], [2.35, 1.11, 41.48], [5.31, 1.11, 39.7], [2.35, 1.11, 37.96], [5.08, 1.1, 36.3], [1.9, 0.99, 34.53], [4.62, 0.26, 32.98], [3.33, 6.75, 43.18], [4.32, 3.92, 41.48], [1.36, 3.92, 39.7], [4.32, 3.92, 37.96], [1.32, 3.89, 36.27], [4.38, 3.56, 33.98], [1.38, 2.69, 31.22], [5.31, 1.11, 43.18], [0.37, 6.74, 41.48], [3.34, 6.74, 39.7], [0.38, 6.74, 37.96], [3.78, 6.53, 35.75], [1.47, 5.69, 33.57], [4.54, 5.84, 31.13]], "relaxed_positions_A": [[1.48, 0.35, 7.22], [1.48, 2.04, 7.63], [1.48, 3.94, 7.58], [4.44, 1.29, 9.2], [1.48, 7.44, 8.58], [2.82, 4.34, 8.97], [0.14, 4.34, 8.97], [0.08, 2.31, 8.94], [5.89, 6.18, 8.89], [2.99, 6.18, 8.89], [2.89, 2.31, 8.95], [1.48, 4.08, 10.34], [4.44, 4.3, 10.05], [4.44, 6.4, 10.11], [1.48, 2.1, 10.41], [1.48, 0.14, 10.43], [4.44, 8.33, 10.43], [1.48, 5.4, 11.82], [4.44, 3.19, 11.75], [0.01, 8.41, 11.78], [2.95, 8.41, 11.78], [3.12, 6.45, 11.76], [2.86, 1.99, 11.8], [0.11, 1.99, 11.8], [5.76, 6.45, 11.76], [4.44, 8.36, 13.1], [1.48, 0.09, 13.1], [1.48, 2.11, 13.22], [4.44, 6.33, 13.22], [4.44, 4.31, 13.34], [1.48, 4.13, 13.34], [4.44, 1.06, 14.7], [1.48, 7.39, 14.7], [2.96, 4.22, 14.7], [5.92, 4.22, 14.7], [0.12, 2.2, 14.7], [5.8, 6.24, 14.7], [3.08, 6.24, 14.7], [2.84, 2.2, 14.7], [1.48, 4.13, 16.06], [4.44, 4.31, 16.06], [4.44, 6.33, 16.18], [1.48, 2.11, 16.18], [1.48, 0.09, 16.3], [4.44, 8.36, 16.3], [1.48, 5.28, 17.66], [4.44, 3.17, 17.66], [5.92, 8.45, 17.66], [2.96, 8.45, 17.66], [3.08, 6.42, 17.66], [2.84, 2.02, 17.66], [0.12, 2.02, 17.66], [5.8, 6.42, 17.66], [4.44, 8.36, 19.02], [1.48, 0.09, 19.02], [1.48, 2.11, 19.14], [4.44, 6.33, 19.14], [4.44, 4.31, 19.26], [1.48, 4.13, 19.26], [4.44, 1.06, 20.62], [1.48, 7.39, 20.62], [2.96, 4.22, 20.62], [5.92, 4.22, 20.62], [0.12, 2.2, 20.62], [5.8, 6.24, 20.62], [3.08, 6.24, 20.62], [2.84, 2.2, 20.62], [1.48, 4.13, 21.98], [4.44, 4.31, 21.98], [4.44, 6.33, 22.1], [1.48, 2.11, 22.1], [1.48, 0.09, 22.22], [4.44, 8.36, 22.22], [1.48, 5.28, 23.58], [4.44, 3.17, 23.58], [5.92, 8.45, 23.58], [2.96, 8.45, 23.58], [3.08, 6.42, 23.58], [2.84, 2.02, 23.58], [0.12, 2.02, 23.58], [5.8, 6.42, 23.58], [4.44, 8.36, 24.94], [1.48, 0.09, 24.94], [1.48, 2.11, 25.06], [4.44, 6.33, 25.06], [4.44, 4.31, 25.18], [1.48, 4.13, 25.18], [4.44, 1.03, 26.51], [1.48, 7.42, 26.54], [2.95, 4.25, 26.54], [5.92, 4.25, 26.55], [0.06, 2.23, 26.57], [5.83, 6.26, 26.55], [3.06, 6.26, 26.54], [2.89, 2.22, 26.59], [1.47, 4.09, 27.95], [4.43, 4.35, 27.99], [4.45, 6.57, 27.9], [1.47, 2.06, 27.96], [1.45, 0.14, 28.16], [4.45, 8.48, 28.23], [1.51, 5.22, 29.55], [4.39, 2.73, 28.94], [0.13, -0.05, 29.65], [2.8, 8.45, 29.59], [3.01, 6.48, 29.37], [2.8, 2.03, 29.76], [0.01, 2.02, 29.81], [5.83, 6.4, 29.5], [4.38, 8.15, 30.97], [1.82, 8.13, 32.05], [-0.2, 4.29, 32.31], [1.42, 3.9, 43.23], [2.4, 1.08, 41.53], [5.37, 1.08, 39.75], [2.4, 1.08, 38.01], [5.22, 1.01, 36.27], [2.17, 0.81, 34.65], [4.96, 0.24, 32.98], [3.39, 6.72, 43.23], [4.38, 3.89, 41.53], [1.42, 3.9, 39.75], [4.38, 3.89, 38.01], [1.39, 3.89, 36.22], [4.38, 3.6, 34.14], [1.39, 2.66, 31.4], [5.36, 1.09, 43.23], [0.43, 6.71, 41.53], [3.39, 6.71, 39.75], [0.43, 6.71, 38.01], [3.78, 6.5, 35.88], [1.28, 5.9, 33.43], [4.32, 5.79, 31.02]], "largest_force_eV_per_A": 0.104}, "notes_on_the_results": {"warnings": ["ZnFe₂O₄'s bare levels, and so the dipole, are those of its partly filled plane, and may be far from a real surface's. So may the line-up, where the crystals hardly bond.", "The joined cell has rearranged, moving an atom of Fe in ZnFe₂O₄ by 3.9 Å and an atom of Th in Th by 2.0 Å, and another search could end elsewhere.", "The crystals have begun to react or mix, and the values include that. These atoms have lost at least half of their shortest bonds to their own crystal, and are bonded to the other: 1 Fe of ZnFe₂O₄ (from O to Th) and 1 O of ZnFe₂O₄ (from Fe to Th).", "Relaxation hadn't settled in the joined cell (0.10 eV/Å)."]}, "run_times": ["structure search with the learned potential PET-MAD and D3 (133 atoms): 372 s on 16 vCPUs (AMD EPYC).", "r²SCAN+rVV10 potentials and edges of a bulk crystal in our DFT code (14 atoms): 14 s on 16 vCPUs (AMD EPYC).", "HSE06 band edges of a bulk crystal in our DFT code (14 atoms): 39 s on 16 vCPUs (Intel Xeon).", "r²SCAN+rVV10 relaxation of a slab in our DFT code, 5 runs (21 to 133 atoms): 334 to 4,178 s each on 16 vCPUs (Intel Xeon).", "r²SCAN+rVV10 single point of a slab in our DFT code, 2 runs (112 to 133 atoms): 227 to 887 s each on 60 vCPUs (Intel Xeon).", "r²SCAN+rVV10 single point of a slab in our DFT code (21 atoms): 52 s on 16 vCPUs (Intel Xeon)."]}